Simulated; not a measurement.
{"series": "Ordered monolayers: R = octyl; bare Au(111); 4.58 molecules per nm²", "what_changes": "the head", "about": "These values are gathered from the members' own records, and the series may have further members that aren't given here. A pair of members is compared in the methods that have both. The methods disagree on it if two put it in opposite orders, each by more than any stated margin, and it's otherwise too close to tell if one is within that margin. Signs are counted likewise. A percentage is null where the mean size is within the margin. Agreement between methods doesn't show that they're right.", "quantities": [{"quantity": "the energy of the equation, per molecule, in eV", "methods_and_checks": ["Plane-wave PAW DFT in VASP 6.6.1, at 0 K with no vibrations. rev-vdW-DF2 relaxed the structures, and r²SCAN+rVV10, optB88-vdW and BEEF-vdW are single points on those. These calculations missed our marks against measured monolayers, as their changes of work function are off by 69 to 87%, mostly too negative, and their energies are unchecked. A second, harder search of 55 random layers found a packing over 0.1 eV lower for 3 of them, by up to 0.3 eV (16%). It moved their changes of work function, which depend strongly on the packing, by about 0.14 eV (12%) on average, and by up to 1.6 eV."], "members": [{"member": "R–COOH → RCOO* + ½ H₂", "rev-vdW-DF2": -0.34, "r²SCAN+rVV10": -0.41, "optB88-vdW": -0.69, "BEEF-vdW": -0.01}, {"member": "R–C≡CH → RCC* + ½ H₂", "rev-vdW-DF2": -0.42, "r²SCAN+rVV10": -0.5, "optB88-vdW": -0.62, "BEEF-vdW": 0.2}, {"member": "R–NH₂ → RNH₂*", "rev-vdW-DF2": -1.08, "r²SCAN+rVV10": -1.15, "optB88-vdW": -1.37, "BEEF-vdW": -0.71}, {"member": "R–OH → RO* + ½ H₂", "rev-vdW-DF2": 0.23, "r²SCAN+rVV10": 0.19, "optB88-vdW": -0.09, "BEEF-vdW": 0.66}, {"member": "R–PO(OH)₂ → RPO₃* + H₂", "rev-vdW-DF2": 0.69, "r²SCAN+rVV10": 0.61, "optB88-vdW": 0.32, "BEEF-vdW": 1.32}, {"member": "R–PO(OH)₂ → RPO₃H* + ½ H₂", "rev-vdW-DF2": -1.04, "r²SCAN+rVV10": -1.21, "optB88-vdW": -1.43, "BEEF-vdW": -0.44}, {"member": "R–SH → RS* + ½ H₂", "rev-vdW-DF2": -1.17, "r²SCAN+rVV10": -1.24, "optB88-vdW": -1.4, "BEEF-vdW": -0.6}, {"member": "R–SO₃H → RSO₃* + ½ H₂", "rev-vdW-DF2": -0.73, "r²SCAN+rVV10": -0.93, "optB88-vdW": -1.12, "BEEF-vdW": -0.28}], "agreement": {"margin": 0.1, "all methods": {"on_each_member's_sign": {"agree": 5, "disagree": 1, "too_close_to_tell": 2}, "on_each_pair's_order": {"agree": 24, "disagree": 0, "too_close_to_tell": 4}}, "r²SCAN+rVV10 against rev-vdW-DF2": {"on_each_member's_sign": {"agree": 8, "disagree": 0}, "on_each_pair's_order": {"agree": 24, "disagree": 0, "too_close_to_tell": 4}, "mean_difference": -0.0975, "mean_absolute_difference_as_percent_of_the_mean_size": 13.7, "mean_absolute_difference_in_changes_between_members_as_percent_of_their_mean_size": 7.6}, "optB88-vdW against rev-vdW-DF2": {"on_each_member's_sign": {"agree": 7, "disagree": 0, "too_close_to_tell": 1}, "on_each_pair's_order": {"agree": 24, "disagree": 0, "too_close_to_tell": 4}, "mean_difference": -0.318, "mean_absolute_difference_as_percent_of_the_mean_size": 44.6, "mean_absolute_difference_in_changes_between_members_as_percent_of_their_mean_size": 10.9}, "BEEF-vdW against rev-vdW-DF2": {"on_each_member's_sign": {"agree": 6, "disagree": 1, "too_close_to_tell": 1}, "on_each_pair's_order": {"agree": 25, "disagree": 0, "too_close_to_tell": 3}, "mean_difference": 0.5, "mean_absolute_difference_as_percent_of_the_mean_size": 70.2, "mean_absolute_difference_in_changes_between_members_as_percent_of_their_mean_size": 18.1}}}, {"quantity": "the change of work function, in eV", "methods_and_checks": ["Plane-wave PAW DFT in VASP 6.6.1, at 0 K with no vibrations. rev-vdW-DF2 relaxed the structures, and r²SCAN+rVV10, optB88-vdW and BEEF-vdW are single points on those. These calculations missed our marks against measured monolayers, as their changes of work function are off by 69 to 87%, mostly too negative, and their energies are unchecked. A second, harder search of 55 random layers found a packing over 0.1 eV lower for 3 of them, by up to 0.3 eV (16%). It moved their changes of work function, which depend strongly on the packing, by about 0.14 eV (12%) on average, and by up to 1.6 eV."], "members": [{"member": "R–COOH → RCOO* + ½ H₂", "rev-vdW-DF2": -0.9, "r²SCAN+rVV10": -0.75, "optB88-vdW": -0.84, "BEEF-vdW": -0.62}, {"member": "R–C≡CH → RCC* + ½ H₂", "rev-vdW-DF2": -2.19, "r²SCAN+rVV10": -2.16, "optB88-vdW": -2.14, "BEEF-vdW": -2.01}, {"member": "R–NH₂ → RNH₂*", "rev-vdW-DF2": -2.77, "r²SCAN+rVV10": -2.75, "optB88-vdW": -2.76, "BEEF-vdW": -2.65}, {"member": "R–OH → RO* + ½ H₂", "rev-vdW-DF2": -0.84, "r²SCAN+rVV10": -0.7, "optB88-vdW": -0.78, "BEEF-vdW": -0.61}, {"member": "R–PO(OH)₂ → RPO₃* + H₂", "rev-vdW-DF2": -0.05, "r²SCAN+rVV10": 0.3, "optB88-vdW": 0.04, "BEEF-vdW": 0.28}, {"member": "R–PO(OH)₂ → RPO₃H* + ½ H₂", "rev-vdW-DF2": -1.18, "r²SCAN+rVV10": -1.02, "optB88-vdW": -1.13, "BEEF-vdW": -0.92}, {"member": "R–SH → RS* + ½ H₂", "rev-vdW-DF2": -1.44, "r²SCAN+rVV10": -1.34, "optB88-vdW": -1.4, "BEEF-vdW": -1.22}, {"member": "R–SO₃H → RSO₃* + ½ H₂", "rev-vdW-DF2": -1.51, "r²SCAN+rVV10": -1.36, "optB88-vdW": -1.46, "BEEF-vdW": -1.24}], "agreement": {"margin": 0.3, "all methods": {"on_each_member's_sign": {"agree": 7, "disagree": 0, "too_close_to_tell": 1}, "on_each_pair's_order": {"agree": 24, "disagree": 0, "too_close_to_tell": 4}}, "r²SCAN+rVV10 against rev-vdW-DF2": {"on_each_member's_sign": {"agree": 7, "disagree": 0, "too_close_to_tell": 1}, "on_each_pair's_order": {"agree": 24, "disagree": 0, "too_close_to_tell": 4}, "mean_difference": 0.137, "mean_absolute_difference_as_percent_of_the_mean_size": 10.1, "mean_absolute_difference_in_changes_between_members_as_percent_of_their_mean_size": 11.2}, "optB88-vdW against rev-vdW-DF2": {"on_each_member's_sign": {"agree": 7, "disagree": 0, "too_close_to_tell": 1}, "on_each_pair's_order": {"agree": 24, "disagree": 0, "too_close_to_tell": 4}, "mean_difference": 0.0513, "mean_absolute_difference_as_percent_of_the_mean_size": 3.8, "mean_absolute_difference_in_changes_between_members_as_percent_of_their_mean_size": 2.5}, "BEEF-vdW against rev-vdW-DF2": {"on_each_member's_sign": {"agree": 7, "disagree": 0, "too_close_to_tell": 1}, "on_each_pair's_order": {"agree": 24, "disagree": 0, "too_close_to_tell": 4}, "mean_difference": 0.236, "mean_absolute_difference_as_percent_of_the_mean_size": 17.4, "mean_absolute_difference_in_changes_between_members_as_percent_of_their_mean_size": 7.7}}}]}